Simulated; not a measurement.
{"formula": "FrSb(AsO4)2", "space_group": "P-3", "property": "Bader charges", "method": {"name": "r²SCAN, with Bader's analysis of the density", "program": "our DFT code", "known_error": "In our tests on over 100 crystals, our DFT code's and VASP's mean charges of an element differed by 0.01 e in the median, and by about 0.3 e at most, in perchlorates, where our DFT code's match a calculation with all the electrons."}, "notes": ["A Bader charge is not an oxidation state: in a salt it's usually smaller, and in an alloy it also counts how the atoms share the space.", "Our own script averages the atoms' charges, and gives any maximum of the density on a bond between two like atoms of a non-metal or metalloid to those atoms.", "The values leave out spin–orbit coupling.", "The remaining notes are on the crystal's structure and ground state.", "Nearly all the compounds of Fr from which the hull is built are copies of like elements' compounds, so a missing competing phase is likelier than usual.", "The gap in r²SCAN is typically 20 to 30% too narrow, by our tests."], "structure": {"cell": {"a": 5.004, "c": 9.667}, "sites": [["Fr", "1a", 0, 0, 0], ["Sb", "1b", 0, 0, 0.5], ["As", "2d", "1/3", "2/3", 0.3151], ["O", "2d", "1/3", "2/3", 0.1467], ["O", "6g", 0.0317, 0.3323, 0.3793]], "relaxed_in": "r²SCAN", "starting_structure": "a guess, made by putting other elements into another crystal's structure, with its cell estimated from like compounds, by learned potentials and a fit to DFT's volumes"}, "values": {"mean_charges_e": {"Fr": 0.93, "Sb": 3.2, "As": 2.85, "O": -1.23}, "mean_basin_volumes_Å3": {"Fr": 42.9, "Sb": 8.7, "As": 8.0, "O": 16.5}}, "ground_state": {"method": "r²SCAN", "program": "our DFT code", "energy_above_hull_meV_per_atom": 0, "magnetic_order": "none"}, "notes_on_the_results": {"notes": ["The basins leave out 5% of the cell, where the density is under 0.001 electrons per bohr³."]}, "run_times": {"this_property": ["Our DFT code, r²SCAN single point with Bader charges (12 atoms, 243 k-points): 39 s on 4 vCPUs (Intel Xeon)."]}}